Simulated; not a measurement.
{"formula": "Ta3MoMn8", "space_group": "P3m1", "property": "Bader charges", "method": {"name": "r²SCAN, with Bader's analysis of the density", "program": "our DFT code", "known_error": "In our tests on over 100 crystals, our DFT code's and VASP's mean charges of an element differed by 0.01 e in the median, and by about 0.3 e at most, in perchlorates, where our DFT code's match a calculation with all the electrons."}, "notes": ["Sites are numbered by element in the order of the structure's list, and are given only where an element's atoms differ by 0.05 e or more.", "A Bader charge is not an oxidation state: in a salt it's usually smaller, and in an alloy it also counts how the atoms share the space.", "Our own script averages the atoms' charges, and gives any maximum of the density on a bond between two like atoms of a non-metal or metalloid to those atoms.", "Electrons between the atoms, as in an electride, count as an atom's unless the density has a maximum there.", "The values leave out spin–orbit coupling.", "The remaining notes are on the crystal's structure and ground state.", "A non-collinear magnetic order, of which none was calculated, may be lower.", "r²SCAN can give a metal moments that are too large, or that the real one lacks, and can choose the wrong order."], "caution": "The crystal's structure or ground state is in some doubt; see the notes after the results.", "structure": {"cell": {"a": 4.96, "c": 7.961}, "sites": [["Ta", "1a", 0, 0, 0], ["Ta", "1a", 0, 0, 0.3661], ["Ta", "1b", "1/3", "2/3", 0.5076], ["Mo", "1b", "1/3", "2/3", 0.8678], ["Mn", "1c", "2/3", "1/3", 0.4358], ["Mn", "1c", "2/3", "1/3", 0.9352], ["Mn", "3d", 0.4945, 0.5055, 0.185], ["Mn", "3d", 0.8389, 0.1611, 0.6859]], "relaxed_in": "r²SCAN", "starting_structure": "a guess, made by putting other elements into another crystal's structure, and relaxing or resizing it with learned potentials"}, "values": {"mean_charges_e": {"Ta": 0.65, "Mo": -0.08, "Mn": -0.23}, "charges_of_unlike_sites_e": {"Ta1": 0.69, "Ta2": 0.6, "Ta3": 0.66, "Mn1": -0.35, "Mn2": -0.23, "Mn3": -0.23, "Mn4": -0.2}, "mean_basin_volumes_Å3": {"Ta": 16.2, "Mo": 17.5, "Mn": 12.9}}, "ground_state": {"method": "r²SCAN", "program": "our DFT code", "energy_above_hull_meV_per_atom": 27, "magnetic_order": "antiferromagnetic"}, "notes_on_the_results": {"notes": ["The remaining notes are on the crystal's structure and ground state.", "In its magnetic order, a distortion strains the crystal by up to 1.1% and shifts atoms by up to 0.08 Å, which is averaged out in the structure that is given."]}, "run_times": {"this_property": ["Our DFT code, r²SCAN single point with Bader charges (24 atoms, 280 k-points, spin-polarised): 3.1 min on 16 vCPUs (AMD EPYC)."]}}